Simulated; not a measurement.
{"material": "Fm-3m Ir(100) on Fm-3m LiF(100)", "family": "metals on semiconductors and insulators", "design": {"substrate": "LiF", "film": "Ir", "fit": 1}, "method": "One abrupt interface between two stoichiometric slabs in vacuum, at 0 K, with the film strained to the substrate. Indices are on the axes of each space group's standard setting. Each crystal was relaxed beforehand in r²SCAN+rVV10 in VASP. The learned potential PET-MAD ranked its faces and endings, and with D3 chose the arrangement, and but for magnetic metals and some other magnets set the film's thinning and inner displacements and each slab's far face, which DFT holds as they are. r²SCAN+rVV10 in our DFT code (PAW, 480 eV, dipole correction) relaxed up to 6 Å on each side of the interface, and the same atoms of each slab alone, for up to three pairs of endings. The values are those of the pair with the highest work of separation less the cost of its two cuts, which is the potential's less what the bare slabs gain in DFT. Band edges are those of the unstrained bulk crystals in HSE06, plus any spin–orbit shift from r²SCAN in VASP, lined up by the atoms' potentials in each slab's middle, and followed to the interface along any field there.", "check_against_measurements": {"summary": "The barriers were compared with published measurements on 249 pairs, whatever face was measured and with a pair's two barriers related by its measured gap, and were 0.45 eV off for electrons and 0.53 for holes (root mean square), with the largest misses on wide gaps. Their differences between two substrates under one metal beat predicting none, though for electrons only narrowly without the gaps of over 5 eV, but those between two metals on one substrate didn't: they were 0.44 eV off against 0.38, though 70% of those measured at 0.2 eV or more had the right sign. The works were compared with those of 62 pairs, mostly from liquid drops on ceramics or glass and then raised by 28% (the median by which the solid metals' calculated surface energies exceed their liquids' measured surface tensions), and were 0.76 J/m² too high on average, most of all on nitrides, SiC and diamond, and their differences were worse than predicting none (1.04 against 0.54 J/m²). The dipole is unchecked. Where two metals' barriers were calculated to differ by 0.65 eV or more, the measured difference was typically a third of that, so a ranking of metals is the calculation's, and may not hold in real contacts. The 25 electron barriers that were calculated at 0.6 eV or less, with 1.5 eV or more for holes, were 0.5 eV too low on average. About a fifth of the library was added after this comparison: most of its magnets, ordered alloys and semimetals, every crystal of over 24 atoms, and those with Pr, Nd or a noble gas. Eleven electron barriers with those metals, seven of them Cr's, were then 0.77 eV off, or 0.43 without Cr on BN, which was 2.2 eV too low. Three more were stopped unfinished.", "properties": {"electron barrier": {"bar": "missed, with an error in a change of substrate of 0.63 eV, against a bar of 0.40 and 1.31 for predicting no change", "least_change_taken_as_resolved": "0.65 eV"}, "hole barrier": {"bar": "missed, with an error in a change of substrate of 0.80 eV, against a bar of 0.40 and 1.71 for predicting no change", "least_change_taken_as_resolved": "0.8 eV"}}, "failed": {"a barrier's change between two metals on one substrate": "an error of 0.44 eV, against a bar of 0.40 and 0.38 for predicting no change", "work of separation": "an error in a change of 1.04 J/m², against a bar of 0.45 and 0.54 for predicting no change"}}, "known_limit": "Against measurements of liquid metals on crystals with a gap, this method's works of separation did worse than predicting no change. They are those of ideal, clean faces, and can be many times the measured ones, above all on diamond, SiC and nitrides. Our DFT code often warns that a k-mesh, which is shifted off Γ, lacks the crystal's symmetry. For 107 bulk crystals with that warning, the HSE06 gaps were within 0.1 eV of VASP's. Its effect on the slabs is untested.", "warnings": ["Nothing tests how far the two crystals would react in time, or whether this interface could be grown. Other faces, endings or oxygen contents can give very different values."], "substrate": {"formula": "LiF", "space_group": "Fm-3m", "lattice_lengths_A": [3.966, 3.966, 3.966], "face": "(100)", "cells_in_the_ending": 1, "outer_planes_before_relaxing": "LiF, LiF at 2.0 Å", "on_the_relaxed_bare_face": "each element's outermost atom lies at a depth of 0.0 Å for F and 0.1 Å for Li", "hse06_gap_eV": 11.85, "r2scan_rvv10_gap_without_spin_orbit_coupling_eV": 10.43, "spin_orbit_coupling_included": false, "bare_ionisation_energy_eV": 9.3, "bare_electron_affinity_eV": -2.55}, "film": {"formula": "Ir", "space_group": "Fm-3m", "lattice_lengths_A": [3.833, 3.833, 3.833], "face": "(100)", "cells_in_the_ending": 1, "outer_planes_before_relaxing": "Ir, Ir at 1.9 Å", "note": "The lattice lengths are the unstrained crystal's, and the bare levels the strained film's.", "bare_work_function_eV": 5.71}, "fit": "1 cell of Ir(100) on 1 of LiF(100), with [01-1] along [011], in 7.9 Å² and 25 atoms; the film is strained by +3.5% and +3.5% in the plane and −2.4% along its normal", "values": {"electron_barrier_eV": 6.54, "hole_barrier_eV": 5.31, "work_of_separation_J_per_m2": 0.6, "shortest_distance_across_A": 2.66, "interface_dipole_eV": 1.72}, "standard_errors": {}, "definitions": {"electron_barrier_eV": "The substrate's conduction edge less the Fermi level.", "hole_barrier_eV": "The Fermi level less the substrate's valence edge.", "work_of_separation_J_per_m2": "The energy to part the interface into two relaxed slabs, with the film still strained.", "shortest_distance_across_A": "The shortest distance between an atom of the substrate and one of the film.", "interface_dipole_eV": "How far joining raises the film's levels against the substrate's, from where a common vacuum level puts them."}, "search": ["the learned potential PET-MAD, with D3's dispersion, relaxed 32 placings, and has a work of separation of 0.77 J/m² for this one", "LiF ends, before relaxing and in one cell of its face, in LiF, LiF at 2.0 Å"], "other_endings": [], "bonding": "shortest distance across 2.66 Å (Ir–F, the film's atom first); contacts within 1.17 times their covalent radii and 0.7 Å of both atoms' shortest: none", "structure": {"cell_A": [[2.805, 0.0, 0.0], [0.0, 2.805, 0.0], [0.0, 0.0, 43.2]], "symbols": "Li F Li F Li F Li F Li F Li F Li F Li F Li F Ir Ir Ir Ir Ir Ir Ir", "substrate_atoms": 18, "positions_from_the_learned_potential_A": [[0.0, 2.8, 6.92], [1.41, 1.4, 6.84], [1.41, 1.4, 8.86], [0.0, 2.8, 8.87], [0.0, 0.0, 10.86], [1.4, 1.4, 10.86], [1.4, 1.4, 12.84], [0.0, 0.0, 12.84], [0.0, 0.0, 14.82], [1.4, 1.4, 14.82], [1.4, 1.4, 16.8], [0.0, 0.0, 16.8], [0.0, 2.8, 18.76], [1.4, 1.4, 18.82], [1.4, 1.4, 20.74], [0.0, 0.0, 20.83], [0.0, 0.0, 22.77], [1.41, 1.4, 22.8], [1.41, 1.35, 36.36], [0.0, 2.75, 34.61], [1.4, 1.35, 32.72], [0.0, 2.76, 30.84], [1.4, 1.36, 28.96], [0.0, 2.76, 27.08], [1.41, 1.34, 25.3]], "relaxed_positions_A": [[0.0, 2.8, 6.92], [1.41, 1.4, 6.84], [1.41, 1.4, 8.86], [0.0, 2.8, 8.87], [0.0, 0.0, 10.86], [1.4, 1.4, 10.86], [1.4, 1.4, 12.84], [0.0, 0.0, 12.84], [0.0, 0.0, 14.82], [1.4, 1.4, 14.82], [1.4, 1.4, 16.8], [0.0, 0.0, 16.8], [0.0, 2.8, 18.79], [1.4, 1.4, 18.79], [1.4, 1.4, 20.77], [0.0, -0.0, 20.78], [-0.0, -0.0, 22.8], [1.4, 1.4, 22.76], [1.41, 1.36, 36.47], [0.0, 2.76, 34.72], [1.41, 1.36, 32.84], [0.0, 2.76, 30.95], [1.4, 1.36, 29.07], [0.0, 2.77, 27.2], [1.4, 1.36, 25.42]], "largest_force_eV_per_A": 0.048}, "run_times": ["structure search with the learned potential PET-MAD and D3 (25 atoms): 62 s on 16 vCPUs (AMD EPYC).", "r²SCAN+rVV10 potentials and edges of a bulk crystal in our DFT code (2 atoms): 4 s on 16 vCPUs (AMD EPYC).", "HSE06 band edges of a bulk crystal in our DFT code (2 atoms): 4 s on 16 vCPUs (AMD EPYC).", "r²SCAN+rVV10 relaxation of a slab in our DFT code, 3 runs (7 to 25 atoms): 20 to 114 s each on 16 vCPUs (Intel Xeon).", "r²SCAN+rVV10 single point of a slab in our DFT code, 3 runs (7 to 25 atoms): 16 to 39 s each on 16 vCPUs (Intel Xeon)."]}